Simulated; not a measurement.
{"series": "Diffusion of Mn in place of Ni, with one Ni vacancy, along grain boundaries of NiSi (MnP type)", "what_changes": "the boundary", "about": "These values are gathered from the members' own records, and the series may have further members that aren't given here. A pair of members is compared in the methods that have both. The methods disagree on it if two put it in opposite orders, each by more than any stated margin, and it's otherwise too close to tell if one is within that margin. Signs are counted likewise. A percentage is null where the mean size is within the margin. Agreement between methods doesn't show that they're right.", "quantities": [{"quantity": "migration barrier in the easiest direction, in eV", "methods_and_checks": ["r²SCAN forms and saddles in the DFT code, from a learned potential's search, with the other methods as single points on those structures, scaled to their own lattices. They're at 0 K, with one defect in a small periodic cell. Each migration barrier counts from the lowest state in its own cell, so a boundary that binds the mover can have a higher one than the crystal and still carry more. A migration barrier leaves out the cost of forming the defect. Antisites weren't sought beside a guest, while one of the host's own defects stands for any small group that was found with that atom less or more. Too few measurements could be compared to pass or fail our migration barriers in conducting compounds. The mean error of r²SCAN was 1.56 eV for 3 loosely measured activation energies of guests in films of TiN (205% of their size, with all of ours too high). Such measurements disagree widely, and a film may have open gaps between its grains."], "members": [{"member": "(011) twin boundary", "r²SCAN": 2.23, "PBEsol": 2.25, "RPBE": 2.04}, {"member": "(101) twin boundary", "r²SCAN": 1.8}, {"member": "(110) twin boundary", "r²SCAN": 2.25, "RPBE": 1.79}], "agreement": {"margin": 0.05, "RPBE against r²SCAN": {"on_each_member's_sign": {"agree": 2, "disagree": 0}, "on_each_pair's_order": {"agree": 0, "disagree": 0, "too_close_to_tell": 1}, "mean_difference": -0.325, "mean_absolute_difference_as_percent_of_the_mean_size": 14.5, "mean_absolute_difference_in_changes_between_members_as_percent_of_their_mean_size": null}}}, {"quantity": "segregation energy of the lowest state, in eV (negative where it's bound)", "methods_and_checks": ["r²SCAN forms and saddles in the DFT code, from a learned potential's search, with the other methods as single points on those structures, scaled to their own lattices. They're at 0 K, with one defect in a small periodic cell. Each migration barrier counts from the lowest state in its own cell, so a boundary that binds the mover can have a higher one than the crystal and still carry more. A migration barrier leaves out the cost of forming the defect. Antisites weren't sought beside a guest, while one of the host's own defects stands for any small group that was found with that atom less or more. Too few measurements could be compared to pass or fail our migration barriers in conducting compounds. The mean error of r²SCAN was 1.56 eV for 3 loosely measured activation energies of guests in films of TiN (205% of their size, with all of ours too high). Such measurements disagree widely, and a film may have open gaps between its grains. "], "members": [{"member": "(011) twin boundary", "r²SCAN": -0.33, "PBEsol": -0.46, "RPBE": -0.4}, {"member": "(101) twin boundary", "r²SCAN": -0.7}, {"member": "(110) twin boundary", "r²SCAN": -0.67, "RPBE": -0.47}], "agreement": {"margin": 0.05, "RPBE against r²SCAN": {"on_each_member's_sign": {"agree": 2, "disagree": 0}, "on_each_pair's_order": {"agree": 1, "disagree": 0}, "mean_difference": 0.065, "mean_absolute_difference_as_percent_of_the_mean_size": 27.0, "mean_absolute_difference_in_changes_between_members_as_percent_of_their_mean_size": 79.4}}}, {"quantity": "migration barrier in the easiest direction less the perfect crystal's, in eV", "methods_and_checks": ["r²SCAN forms and saddles in the DFT code, from a learned potential's search, with the other methods as single points on those structures, scaled to their own lattices. They're at 0 K, with one defect in a small periodic cell. Each migration barrier counts from the lowest state in its own cell, so a boundary that binds the mover can have a higher one than the crystal and still carry more. A migration barrier leaves out the cost of forming the defect. Antisites weren't sought beside a guest, while one of the host's own defects stands for any small group that was found with that atom less or more. Too few measurements could be compared to pass or fail our migration barriers in conducting compounds. The mean error of r²SCAN was 1.56 eV for 3 loosely measured activation energies of guests in films of TiN (205% of their size, with all of ours too high). Such measurements disagree widely, and a film may have open gaps between its grains."], "members": [{"member": "(011) twin boundary", "r²SCAN": -0.23, "PBEsol": -0.24, "RPBE": -0.18}, {"member": "(101) twin boundary", "r²SCAN": -0.66}, {"member": "(110) twin boundary", "r²SCAN": -0.21, "RPBE": -0.44}], "agreement": {"margin": 0.05, "RPBE against r²SCAN": {"on_each_member's_sign": {"agree": 2, "disagree": 0}, "on_each_pair's_order": {"agree": 0, "disagree": 0, "too_close_to_tell": 1}, "mean_difference": -0.09, "mean_absolute_difference_as_percent_of_the_mean_size": 63.6, "mean_absolute_difference_in_changes_between_members_as_percent_of_their_mean_size": null}}}, {"quantity": "activation energy of that mover's dilute flux in the easiest direction less the perfect crystal's, in eV (with the segregation energy counted)", "methods_and_checks": ["r²SCAN forms and saddles in the DFT code, from a learned potential's search, with the other methods as single points on those structures, scaled to their own lattices. They're at 0 K, with one defect in a small periodic cell. Each migration barrier counts from the lowest state in its own cell, so a boundary that binds the mover can have a higher one than the crystal and still carry more. A migration barrier leaves out the cost of forming the defect. Antisites weren't sought beside a guest, while one of the host's own defects stands for any small group that was found with that atom less or more. Too few measurements could be compared to pass or fail our migration barriers in conducting compounds. The mean error of r²SCAN was 1.56 eV for 3 loosely measured activation energies of guests in films of TiN (205% of their size, with all of ours too high). Such measurements disagree widely, and a film may have open gaps between its grains. "], "members": [{"member": "(011) twin boundary", "r²SCAN": -0.56, "PBEsol": -0.7, "RPBE": -0.58}, {"member": "(101) twin boundary", "r²SCAN": -1.36}, {"member": "(110) twin boundary", "r²SCAN": -0.88, "RPBE": -0.91}], "agreement": {"margin": 0.05, "RPBE against r²SCAN": {"on_each_member's_sign": {"agree": 2, "disagree": 0}, "on_each_pair's_order": {"agree": 1, "disagree": 0}, "mean_difference": -0.025, "mean_absolute_difference_as_percent_of_the_mean_size": 3.5, "mean_absolute_difference_in_changes_between_members_as_percent_of_their_mean_size": 3.1}}}]}